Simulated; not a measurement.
{"property": "binding of a point defect to a dislocation", "host": "Ir", "host_structure": "fcc", "dislocation": "1/2⟨110⟩ edge dislocation", "burgers_vector": "1/2⟨110⟩, 2.71 Å long", "line": "⟨112⟩", "glide_plane": "{111}", "defect": "interstitial N", "series": ["Interstitials at the 1/2⟨110⟩ edge dislocation in Ir, by defect", "Interstitial N at the dislocations of Ir, by dislocation", "Interstitial N at the 1/2⟨110⟩ edge dislocation in fcc elements, by host"], "definition": "The defect's energy in the perfect crystal less that at its best place found at the core, each over the same cell without it, so that a positive value means attraction. The defect is defined by the atoms added and removed, and may take any shape.", "cell": "A periodic cell of 744 atoms, 9.4 Å long along the line, has two straight dislocations of opposite sign. Each lies 24 Å from the nearest other, and the cell was strained to cancel its mean normal stresses across the line, which leaves shear stresses of up to 1.7 GPa. Like dislocations repeat every 42 Å on a glide plane, which makes a split or spread core narrower than a lone one. One dislocation takes the defect.", "method": "Plane-wave PAW DFT in our DFT code, at 0 K, with no vibrations or spin–orbit coupling. Every run has a cutoff of 330 eV (the middle of its fade, and below the program's default for many elements), with our DFT code's larger frozen core for Ir, and Gaussian smearing of 0.25 eV. PBEsol relaxed the structures, at its own lattice. The values in r²SCAN and RPBE are single points on those, scaled to each one's own volume. Each supercell's energy follows our DFT code's search for lower electronic states, magnetic ones included. The reference is a perfect supercell of 288 atoms with the same length along the line. Forces are under 0.02 eV/Å, with the atoms over 11 Å across the line from the defect held, on a 1×1×2 k-mesh that is shifted by a quarter step. Half-shifted meshes of 2×2×7 and 3×3×7 in the two cells, run from the same moments with no new search, change PBEsol's binding by -0.07 eV, which is added to each method's value. They also decide between places within 0.08 eV.", "search": "At the core the learned potential PET-MAD made 72 relaxations, from unlike hollows and other places and from random leaps. DFT relaxed 4 structures: the lowest of those. The perfect crystal was searched likewise, with 1 in DFT.", "known_errors": "This kind of calculation narrowly missed its check against measurements. r²SCAN gave 9 of 13 bindings within a factor of 1.5 (median error 18%), while H in Al, N in Fe, O in Ta and Ag in Al were 36 to 70% too weak. Differences between like cases had 13 of 16 signs right, but a median error of 53%, where 50% was allowed. That covers only the hosts Al, Fe, Ni, Cu, Ag, Ta and W. In a test with embedded-atom potentials, this cell bound a vacancy 16% more strongly in Al and 26% more strongly in Cu than a cell over twice as wide. In 5 DFT repeats, a line at least half as long again changed the binding by 0.015 eV (3%) on average. In 11 random cases, a search twice as wide and from another seed changed none by over 0.03 eV (3%). On nine bindings in Al, Cu, Mo and W, eight of them in smaller cells, r²SCAN in VASP differed by 0.012 eV (2%) on average, and by at most 0.035 eV (9%). On 27 in Al, Nb and Ta it differed by 0.029 eV (4%) on average, and most for Fe, whose moments differed too: by 0.12 eV (14%) in Ta, and by 0.23 eV in Nb, where our DFT code found no binding. In 58 tests of r²SCAN, PBEsol and RPBE on small cells, these settings gave forces within 0.5% of those at 600 eV with the default cores.", "doubts": ["Some of these results are doubtful; see the notes after them."], "binding_energy_eV": {"PBEsol": 2.0, "r²SCAN": 2.43, "RPBE": 2.06}, "agreement": "All find attraction. They span 0.43 eV, or 20% of their mean size.", "by_place": {"about": "PBEsol's binding at each unlike place that it relaxed, on the relaxations' mesh, plus the finer meshes' change of the best place's binding. So the other rows can be 0.1 eV off.", "columns": ["x from the core's middle (Å)", "y", "the clean site's volume (% over the crystal's)", "nearest atoms", "binding (eV)"], "rows": [[-1.6, 2.9, 6.2, "4 Ir at 1.92–2.00 Å", 2.0], [-3.3, 1.6, 5.9, "4 Ir at 1.94–1.97 Å", 1.95], [-4.6, 0.9, 2.7, "4 Ir at 1.93–1.97 Å", 1.55], [-3.2, 1.0, 4.1, "4 Ir at 1.94–2.02 Å", 1.43]]}, "structures_in_PBEsol": {"about": "Of the main states. Atoms are given in Å from the guest, with z along the line, and at the core y normal to {111}. The crystal's nearest neighbours are 2.71 Å apart. An interstitial's clean site is the six nearest atoms of the clean cell. A Löwdin charge depends on its basis, and suits only a comparison of the two places.", "clean_core": {"atoms_unlike_the_crystal's_by_common_neighbour_analysis_in_4.69_ang_of_line": {"hcp": 8, "other": 9}}, "at_the_core": {"ang_from_the_core's_middle": 3.3, "side": "away from the extra half-plane (stretched)", "clean_site's_Voronoi_volume_percent_over_the_crystal's": 6.2, "nearest_atoms": "4 Ir at 1.92–2.00 Å", "host_atoms_that_moved_over_0.3_bonds": 0, "Lowdin_charge_e": -0.6, "moment_added_to_the_cell_muB": 0.0, "atoms": ["N 0.00 0.00 0.00", "Ir 0.00 -1.59 1.08", "Ir 0.02 0.23 -1.92", "Ir 1.72 0.45 0.92", "Ir -1.73 0.53 0.86", "Ir -0.03 2.60 1.62", "Ir 1.44 2.62 -0.74", "Ir -1.49 2.69 -0.75", "Ir -0.32 0.33 3.25", "Ir 1.89 -1.69 -2.17", "Ir -1.98 -1.64 -2.21", "Ir 0.06 -3.31 -0.83", "Ir 3.11 0.52 -1.46", "Ir -3.16 0.62 -1.47", "Ir -2.13 -1.68 2.49", "Ir 3.31 -1.66 0.16", "Ir -3.41 -1.55 0.09", "Ir 1.55 -1.60 3.14"]}, "in_the_perfect_crystal": {"nearest_atoms": "4 Ir at 1.89–1.90 Å", "host_atoms_that_moved_over_0.3_bonds": 0, "Lowdin_charge_e": -0.59, "moment_added_to_the_cell_muB": 0.0, "atoms": ["N 0.00 0.00 0.00", "Ir 0.00 1.89 0.00", "Ir 1.55 -0.64 -0.89", "Ir 0.00 -0.64 1.78", "Ir -1.55 -0.64 -0.88", "Ir 0.00 -0.56 -3.13", "Ir 1.36 1.66 2.35", "Ir 1.36 1.66 -2.35", "Ir -1.36 1.66 -2.35", "Ir 2.72 1.66 0.00", "Ir -1.36 1.66 2.35", "Ir 2.72 -0.56 1.57", "Ir -2.72 1.66 0.00", "Ir 0.00 -2.78 -1.56", "Ir -2.73 -0.56 1.57", "Ir 1.36 -2.78 0.79", "Ir -1.36 -2.78 0.79"]}}, "notes_on_the_results": {"doubts": ["Atoms over two bonds from the defect moved by up to 0.7 Å, so the core has shifted or been rebuilt, and the value holds for one defect in each 9 Å of line."]}, "run_times": ["PBEsol relaxation of the host alone in the dipole's cell, with a search for lower electronic states, in our DFT code (744 atoms): 332 s on one H200.", "a search of a defect's sites and shapes, with the learned potential PET-MAD, 2 runs (288 to 744 atoms): 282 to 458 s each on 16 vCPUs (AMD EPYC, Intel Xeon).", "PBEsol relaxation of the defect in the dipole's cell, with a search for lower electronic states, in our DFT code, 3 runs (745 atoms): 328 to 401 s each on one H100.", "PBEsol relaxation of the defect in the dipole's cell, with a search for lower electronic states, in our DFT code (745 atoms): 356 s on one H200.", "PBEsol relaxation of the host after the guest has left, in the dipole's cell, with a search for lower electronic states, in our DFT code (744 atoms): 346 s on one H200.", "PBEsol single point of the host alone in the dipole's cell, on a finer mesh, in our DFT code (744 atoms): 432 s on one H100.", "PBEsol single point of the defect in the dipole's cell, on a finer mesh, in our DFT code, 2 runs (745 atoms): 272 to 277 s each on one H200.", "r²SCAN single point of the defect in the dipole's cell, with a search for lower electronic states, in our DFT code (745 atoms): 462 s on one H200.", "r²SCAN single point of the host alone in the dipole's cell, with a search for lower electronic states, in our DFT code (744 atoms): 437 s on one H100.", "RPBE single point of the defect in the dipole's cell, with a search for lower electronic states, in our DFT code (745 atoms): 280 s on one H200.", "RPBE single point of the host alone in the dipole's cell, with a search for lower electronic states, in our DFT code (744 atoms): 259 s on one H100.", "PBEsol relaxation of the host alone in the perfect supercell, with a search for lower electronic states, in our DFT code (288 atoms): 1,248 s on 16 vCPUs (AMD EPYC).", "PBEsol relaxation of the defect in the perfect supercell, with a search for lower electronic states, in our DFT code (289 atoms): 2,094 s on 16 vCPUs (AMD EPYC).", "PBEsol single point of the host alone in the perfect supercell, on a finer mesh, in our DFT code (288 atoms): 49 s on one H200.", "PBEsol single point of the defect in the perfect supercell, on a finer mesh, in our DFT code (289 atoms): 68 s on one H100.", "r²SCAN single point of the defect in the perfect supercell, with a search for lower electronic states, in our DFT code (289 atoms): 2,640 s on 16 vCPUs (AMD EPYC).", "r²SCAN single point of the host alone in the perfect supercell, with a search for lower electronic states, in our DFT code (288 atoms): 2,017 s on 16 vCPUs (AMD EPYC).", "RPBE single point of the defect in the perfect supercell, with a search for lower electronic states, in our DFT code (289 atoms): 1,933 s on 16 vCPUs (AMD EPYC).", "RPBE single point of the host alone in the perfect supercell, with a search for lower electronic states, in our DFT code (288 atoms): 1,355 s on 16 vCPUs (AMD EPYC)."]}